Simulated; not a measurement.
{"formula": "In7Se10", "space_group": "R32", "property": "surface energy and band edges", "of": {"face": "(1 0 -1 1)", "terminations": ["InSe2, with In at 0.78 Å beneath it as cut", "2 In, with 2 Se at 0.12 Å beneath it as cut"]}, "method": {"name": "r²SCAN+rVV10 on a slab", "program": "dft"}, "notes": ["The cut breaks 6.0 In–Se (2.61 to 2.68 Å) bonds per nm², for the two new faces together.", "The slab's two sides differ, so its energy and stress are their means, and any pair of numbers is in the order of the terminations.", "The slab is bare and stoichiometric. A learned potential (PET-OMat) chose its cut and starting positions, from which r²SCAN+rVV10 relaxed it, with its middle held.", "The remaining notes are on the crystal's structure and ground state.", "The gap in r²SCAN+rVV10 is typically 20 to 30% too narrow, by our tests."], "caution": "Some of these results are doubtful; see the notes after them.", "values": {"mean_surface_energy_J_per_m2": null, "ionisation_energy_eV": null, "electron_affinity_eV": null}, "structure": {"cell": {"a": 13.913, "c": 17.938}, "sites": [["In", "6c", 0, 0, 0.0766], ["In", "18f", -0.0008, 0.5753, 0.7485], ["In", "18f", 0.0881, 0.8915, 0.2708], ["Se", "6c", 0, 0, 0.3336], ["Se", "9d", 0.3984, 0, 0], ["Se", "9e", 0.8357, 0, 0.5], ["Se", "18f", 0.031, 0.5689, 0.3966], ["Se", "18f", 0.0448, 0.1936, 0.132]], "relaxed_in": "r²SCAN+rVV10", "starting_structure": "a guess, made by putting other elements into another crystal's structure, and relaxing or resizing it with learned potentials", "slab": {"atoms": 102, "thickness_A": 30.0, "surface_cell": {"a": 10.01, "b": 10.01, "gamma": 92.0}}}, "ground_state": {"method": "r²SCAN+rVV10", "program": "dft", "energy_above_hull_meV_per_atom": 10, "magnetic_order": "none"}, "notes_on_the_results": {"notes": ["More than 3.5 Å below the face, neighbouring atoms move 1.1 Å against each other as the slab relaxes, so it may no longer be a piece of this crystal. So its figures are unreliable, and none is given as a value."], "on_the_method": {"known_error": "None applies, since it gives no value."}}, "run_times": {"this_property": ["The learned potential PET-OMat, first guess at the structure, which DFT may not use (34 atoms): 11 s on 4 vCPUs (Intel Xeon).", "The learned potential PET-OMat, screening and relaxations of candidate slabs, 4 runs: from 89 s (at most 128 atoms, 1 face) to 5.4 min (at most 128 atoms, 10 faces) on 16 vCPUs (AMD EPYC), summing to 14 min.", "r²SCAN+rVV10 single point, 18 runs: from 18 s (34 atoms, 24 k-points) to 19 min (102 atoms, 36 k-points, cell with vacuum) on 16 vCPUs, summing to 83 min.", "r²SCAN+rVV10 single point, 2 runs (34 atoms): 59 s (12 k-points) and 85 s (16 k-points) on 4 vCPUs (Intel Xeon).", "r²SCAN+rVV10 relaxation in a fixed cell, 6 runs (cell with vacuum): from 46 s (68 atoms, 4 k-points, 6 steps) to 9.6 min (170 atoms, 2 k-points, 8 steps) on 16 vCPUs, summing to 24 min.", "r²SCAN+rVV10 single point with band energies, 3 runs: from 19 s (34 atoms, 3×3×3 k-mesh, bands at 1 k-point) to 10 min (102 atoms, 4 k-points, bands at 14 k-points, cell with vacuum) on 16 vCPUs, summing to 14 min.", "r²SCAN+rVV10 single point with band energies (170 atoms, 4 k-points, bands at 12 k-points, cell with vacuum): 7.6 min on 32 vCPUs (AMD EPYC).", "r²SCAN+rVV10 single point with band energies (34 atoms, 2×2×2 k-mesh, bands at 1 k-point): 37 s on 4 vCPUs (Intel Xeon).", "HSE06 single point (34 atoms, 2×2×2 k-mesh): 32 s on 32 vCPUs (AMD EPYC).", "HSE06 single point (68 atoms, 2 k-points, cell with vacuum): 3.2 min on 16 vCPUs (Intel Xeon).", "Together these used 41 vCPU-hours.", "These runs were for 5 cuts of its faces together."]}}